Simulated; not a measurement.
{"series": "The (010) films of NiSi (MnP type), with Cl on the upper face", "what_changes": "the thickness", "about": "These values are gathered from the members' own records, and the series may have further members that aren't given here. A pair of members is compared in the methods that have both. The methods disagree on it if two put it in opposite orders, each by more than any stated margin, and it's otherwise too close to tell if one is within that margin. Signs are counted likewise. A percentage is null where the mean size is within the margin. Agreement between methods doesn't show that they're right.", "quantities": [{"quantity": "the ballistic conductance per area along [100], in 1/(fΩ m²)", "methods_and_checks": ["Plane-wave DFT in VASP, for perfect, free-standing cuts through the crystal, relaxed in r²SCAN, and scaled to each other method's lattice. The cover has one atom in each repeat of the bare film, or 3.5 per nm². It's perfectly ordered, so it changes the bands but scatters nothing. Its atoms lie 5.1 Å apart, in rows that are 5.6 Å apart and run at 0° to [100] and 90° to [001]. Sizes are nominal. The ballistic conductance counts the open channels at 300 K, and isn't a resistivity. It hasn't been checked against measurements."], "members": [{"member": "0.67 nm, of Ni8ClSi8", "r²SCAN": 0.484, "PBEsol": 0.501, "RPBE": 0.508}, {"member": "1.17 nm, of Ni14ClSi14", "r²SCAN": 0.515, "PBEsol": 0.518, "RPBE": 0.496}], "agreement": {"margin": 0.02, "all methods": {"on_each_member's_sign": {"agree": 2, "disagree": 0}, "on_each_pair's_order": {"agree": 0, "disagree": 0, "too_close_to_tell": 1}}, "PBEsol against r²SCAN": {"on_each_member's_sign": {"agree": 2, "disagree": 0}, "on_each_pair's_order": {"agree": 0, "disagree": 0, "too_close_to_tell": 1}, "mean_difference": 0.01, "mean_absolute_difference_as_percent_of_the_mean_size": 2.0, "mean_absolute_difference_in_changes_between_members_as_percent_of_their_mean_size": 45.2}, "RPBE against r²SCAN": {"on_each_member's_sign": {"agree": 2, "disagree": 0}, "on_each_pair's_order": {"agree": 0, "disagree": 0, "too_close_to_tell": 1}, "mean_difference": 0.0025, "mean_absolute_difference_as_percent_of_the_mean_size": 4.3, "mean_absolute_difference_in_changes_between_members_as_percent_of_their_mean_size": 138.7}}}, {"quantity": "the ballistic conductance per area along [001], in 1/(fΩ m²)", "methods_and_checks": ["Plane-wave DFT in VASP, for perfect, free-standing cuts through the crystal, relaxed in r²SCAN, and scaled to each other method's lattice. The cover has one atom in each repeat of the bare film, or 3.5 per nm². It's perfectly ordered, so it changes the bands but scatters nothing. Its atoms lie 5.1 Å apart, in rows that are 5.6 Å apart and run at 0° to [100] and 90° to [001]. Sizes are nominal. The ballistic conductance counts the open channels at 300 K, and isn't a resistivity. It hasn't been checked against measurements."], "members": [{"member": "0.67 nm, of Ni8ClSi8", "r²SCAN": 0.342, "PBEsol": 0.346, "RPBE": 0.326}, {"member": "1.17 nm, of Ni14ClSi14", "r²SCAN": 0.397, "PBEsol": 0.407, "RPBE": 0.399}], "agreement": {"margin": 0.02, "all methods": {"on_each_member's_sign": {"agree": 2, "disagree": 0}, "on_each_pair's_order": {"agree": 1, "disagree": 0}}, "PBEsol against r²SCAN": {"on_each_member's_sign": {"agree": 2, "disagree": 0}, "on_each_pair's_order": {"agree": 1, "disagree": 0}, "mean_difference": 0.007, "mean_absolute_difference_as_percent_of_the_mean_size": 1.9, "mean_absolute_difference_in_changes_between_members_as_percent_of_their_mean_size": 10.9}, "RPBE against r²SCAN": {"on_each_member's_sign": {"agree": 2, "disagree": 0}, "on_each_pair's_order": {"agree": 1, "disagree": 0}, "mean_difference": -0.007, "mean_absolute_difference_as_percent_of_the_mean_size": 2.4, "mean_absolute_difference_in_changes_between_members_as_percent_of_their_mean_size": 32.7}}}, {"quantity": "the adsorption energy over half a molecule, in eV", "methods_and_checks": ["Plane-wave DFT in VASP, for perfect, free-standing cuts through the crystal, relaxed in r²SCAN, and scaled to each other method's lattice. The cover has one atom in each repeat of the bare film, or 3.5 per nm². It's perfectly ordered, so it changes the bands but scatters nothing. Its atoms lie 5.1 Å apart, in rows that are 5.6 Å apart and run at 0° to [100] and 90° to [001]. Sizes are nominal. The ballistic conductance counts the open channels at 300 K, and isn't a resistivity. It hasn't been checked against measurements."], "members": [{"member": "0.67 nm, of Ni8ClSi8", "r²SCAN": -2.27, "PBEsol": -2.1, "RPBE": -1.92}, {"member": "1.17 nm, of Ni14ClSi14", "r²SCAN": -2.28, "PBEsol": -2.11, "RPBE": -1.92}], "agreement": {"margin": 0.03, "all methods": {"on_each_member's_sign": {"agree": 2, "disagree": 0}, "on_each_pair's_order": {"agree": 0, "disagree": 0, "too_close_to_tell": 1}}, "PBEsol against r²SCAN": {"on_each_member's_sign": {"agree": 2, "disagree": 0}, "on_each_pair's_order": {"agree": 0, "disagree": 0, "too_close_to_tell": 1}, "mean_difference": 0.17, "mean_absolute_difference_as_percent_of_the_mean_size": 7.5, "mean_absolute_difference_in_changes_between_members_as_percent_of_their_mean_size": null}, "RPBE against r²SCAN": {"on_each_member's_sign": {"agree": 2, "disagree": 0}, "on_each_pair's_order": {"agree": 0, "disagree": 0, "too_close_to_tell": 1}, "mean_difference": 0.355, "mean_absolute_difference_as_percent_of_the_mean_size": 15.6, "mean_absolute_difference_in_changes_between_members_as_percent_of_their_mean_size": null}}}]}